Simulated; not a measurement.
{"reaction": "Hf(CH3)2Cp2 + Si(OH)(OSiH3)3 → Hf(OSi(OSiH3)3)(CH3)2Cp + CpH", "site": "Si(OH)(OSiH3)3 stands for a lone silanol. The surface is silica.", "what": "Exchange. It breaks Hf–C and H–O, and makes Hf–O and H–C.", "abbreviations": {"CpH": "cyclopentadiene, C5H6", "Cp": "cyclopentadienyl, C5H5"}, "about": "In area-selective deposition, unwanted growth often starts at a few sites or flaws of the surface that should stay bare. This is one first reaction at such a site, of a precursor, a fragment of one, an inhibitor, a co-reactant or a by-product. The second reactant is a small molecule that stands for one site of a surface, and its other groups only cap the bonds that would go on into the solid. It's free in the gas, so it lacks the solid's stiffness, crowding and neighbouring sites, and a cap that bends round and binds can set a value or a trend. Each molecule is taken as a monomer, though some dimerise, as many of Al's do. The entropies and rates are those of two free molecules, so they don't give a chance of sticking to a surface. The reaction was listed by rule, so the same pair may react faster in another way, and its molecules may never have been made. A complex may be held by a cap, and needn't be the lowest. Formulas show which atoms were joined at the start, and no multiple bonds.", "method": {"program": "PySCF 2.15.1, in Gaussian basis sets with density fitting. Elements beyond Kr have scalar-relativistic core potentials, and lighter ones no relativity.", "search": "The learned potential OrbMol-v2 searched each molecule's shapes, conformers and spins. It sought the path from random guesses with the bonds half made, and by drawing the free molecules together, and followed each saddle down on both sides. Isomers of one complex are taken to interconvert freely.", "structures": "The lowest few forms of each molecule and the lowest path's saddles were relaxed in ωB97X-D3(BJ), in def2-TZVP with def2-SVP on C and H. So were that path's intermediates, and the reactants' complex and the deepest one where the potential binds them by over 34 kJ/mol, in one whole spin. That functional also gave the harmonic vibrations (by finite differences), the dipoles, the Mayer bond orders and the Hirshfeld charges, whose free atoms are spherical, spin-restricted Hartree–Fock ones.", "energies": "Single points on those structures in def2-TZVPD, with no counterpoise correction. ωB97M-V is the main method, and each molecule has the spin that is lowest in it. Open shells are unrestricted, and so is a singlet saddle, pair's complex or molecule with a partly filled d shell, where ωB97X-D3(BJ) finds that lower. Those states were tested for stability only in that functional, from which the others start. The d⁰ molecules of Cr, Ru and Os were tested too, unless a doubt says otherwise, but are taken as open shells only where all four functionals prefer that by 8 kJ/mol or more, since exact exchange favours it. Other singlet molecules are restricted and untested. r²SCAN has no exact exchange, and usually puts barriers too low. Spin–orbit coupling is left out, but for the levels of free O, OH and halogen atoms, which are from separate first-order PBE0 runs in our DFT code.", "thermal_terms": "Ideal gases at 1 bar, of rigid rotors with unscaled harmonic vibrations, each in one conformer. The entropy of modes under about 100 cm⁻¹ is damped by Grimme's formula. All the methods share these terms.", "rates": "Transition-state theory from the free reactants over each saddle, with Eckart's tunnelling. That is in series with their meeting, as hard spheres 5 Å across, and with the products' parting, by detailed balance with such a meeting (or for a single product, with its falling apart at kT/h). They're forward rates, in the limit of high pressure, with any complex in a steady state. An error of 10 kJ/mol changes one eightfold at 300 °C. The shared entropies' error can be tenfold too, and isn't in the spread."}, "known_errors": ["Against measurements on small molecules, ωB97M-V missed three of our five marks. Its reaction enthalpies are off by 7 kJ/mol on average (8%) in 27 cases with no transition metal, which passed, and by 20 (24%) in 14 with one, which missed. Its 16 rates of abstraction are off threefold on average, which passed. Its 12 other rates are off twentyfold, and their changes between like cases by 106%, which missed. The worst are its only two of transition metals: Ti(NMe2)4 with NH3 is ten million times too slow, for no known reason, and Fe(CO)4 with H2, which changes spin, 20,000 times too fast. Its 20 activation energies are off by 7 kJ/mol (42%), which missed. In that order CCSD(T), which lacks that Ti case, is off by 6%, 16%, elevenfold, eightfold and 21%. Four more cases have no calculated rate. Nearly all the rates are of silanes and germanes, and none is of Mo, W, Ru, Rh or Ir, nor of an exchange between centres, a silylation, an addition to an oxo or a transfer of O.", "In 47 random cases with a rate, most of them small, a separate search from other random starts gave one over ten times higher in 1 (2%), by 300,000 times, and over ten times lower in 2.", "DFT refines only the potential's lowest saddle for a stage, unless that fails. ", "No site's model was checked against a measurement on a surface. So a small difference between two sites may be chance."], "molecules": {"Hf(CH3)2Cp2": {"spin": "singlet", "reacting_bonds": ["Hf–C 2.50 Å, order 0.35; summed over that group's 5 donor atoms, 1.67"], "charges_e": ["Hf +0.53"], "dipole_D": 1.9, "symmetry_number": 2}, "Si(OH)(OSiH3)3": {"spin": "singlet", "reacting_bonds": ["H–O 0.96 Å, order 0.93"], "dipole_D": 0.85, "symmetry_number": 1}, "Hf(OSi(OSiH3)3)(CH3)2Cp": {"spin": "singlet", "reacting_bonds": ["Hf–O 1.96 Å, order 0.89"], "charges_e": ["Hf +0.69"], "dipole_D": 1.99, "symmetry_number": 1}, "CpH": {"spin": "singlet", "reacting_bonds": ["H–C 1.11 Å, order 0.92"], "dipole_D": 0.49, "symmetry_number": 2}}, "reaction_enthalpy_at_298_K_kJ_mol": {"ωB97M-V": -16.0, "PW6B95-D3(BJ)": -11.2, "PBE0-D3(BJ)": -16.1, "r²SCAN-D4": -20.9, "range": "9.7 kJ/mol, 60% of their mean size", "signs": "agree"}, "of_which_zero_point_kJ_mol": -7.1, "reaction_entropy_at_298_K_J_mol_K": 0.3, "ωB97M-V_reaction_free_energy_at_1_bar_kJ_mol": {"100 °C": -15.4, "200 °C": -14.2, "300 °C": -12.8, "400 °C": -11.2}, "paths": [{"whole_spin": "singlet", "tries": 224, "path": "The lowest found. A lower one may exist.", "stages": [{"saddle_between": "the reactants' complex and the products' complex, by descents on the potential, whose saddle is like this one", "imaginary_mode_cm-1": "1239i", "enthalpy_over_the_free_reactants_at_298_K_kJ_mol": {"ωB97M-V": 53.3, "PW6B95-D3(BJ)": 54.8, "PBE0-D3(BJ)": 45.5, "r²SCAN-D4": 38.8, "range": "16.0 kJ/mol, 33% of their mean size", "signs": "agree"}, "of_which_zero_point_kJ_mol": -10.3, "entropy_at_298_K_J_mol_K": -225.5, "parting": ["Hf–C 2.63 Å, order 0.38; summed over that group's 5 donor atoms, 0.66", "H–O 1.24 Å, order 0.33"], "forming": ["Hf–O 2.14 Å, order 0.50", "H–C 1.39 Å, order 0.51"], "charge_on_the_first_reactants_atoms_e": 0.08, "structure_Å": "Hf 0.00 0.00 0.00; C -0.50 -2.20 0.03; H -0.97 -2.45 1.00; H 0.34 -2.91 -0.10; H -1.24 -2.42 -0.75; C -2.18 0.39 0.31; H -2.51 1.43 0.46; H -2.70 0.00 -0.58; H -2.56 -0.20 1.17; C 0.61 -0.13 -3.66; H -0.11 -0.04 -4.48; C 0.67 -1.15 -2.74; H 0.04 -2.04 -2.71; C 1.73 -0.84 -1.80; H 2.11 -1.52 -1.03; C 2.33 0.36 -2.19; H 3.17 0.86 -1.70; C 1.58 0.88 -3.30; H 1.91 1.71 -3.93; C 1.43 -0.65 1.96; H 1.74 -1.69 2.05; C 2.12 0.38 1.28; H 3.07 0.28 0.76; C 1.35 1.57 1.38; H 1.60 2.54 0.94; C 0.19 1.28 2.13; H -0.61 1.97 2.38; C 0.24 -0.10 2.49; H -0.53 -0.64 3.04; O -0.10 1.59 -1.42; H 0.69 1.39 -2.36; Si -0.87 3.02 -1.47; O -0.84 3.71 -0.01; Si -1.90 4.55 0.94; H -3.18 3.81 1.06; H -2.15 5.89 0.37; H -1.27 4.68 2.28; O -2.40 2.87 -1.97; Si -3.36 1.83 -2.80; H -3.79 2.49 -4.05; H -4.56 1.51 -1.98; H -2.62 0.59 -3.13; O -0.06 3.97 -2.52; Si -0.16 4.14 -4.15; H -0.79 2.93 -4.75; H -0.97 5.33 -4.50; H 1.21 4.29 -4.69"}], "lowest_complexes_found": [{"what": "the reactants' complex", "enthalpy_over_the_free_reactants_at_298_K_kJ_mol": {"ωB97M-V": -31.6, "PW6B95-D3(BJ)": -34.1, "PBE0-D3(BJ)": -32.9, "r²SCAN-D4": -29.1, "range": "5.0 kJ/mol, 16% of their mean size", "signs": "agree"}, "entropy_at_298_K_J_mol_K": -198.9, "parting": ["Hf–C 2.49 Å, order 0.37; summed over that group's 5 donor atoms, 1.75", "H–O 0.97 Å, order 0.88"], "forming": ["Hf–O 4.07 Å, order 0.00", "H–C 3.02 Å, order 0.00"], "charge_on_the_first_reactants_atoms_e": 0.06}]}], "rates": {"°C": [100, 200, 300, 400], "log10_rate_constant_cm3_per_molecule_and_s": {"ωB97M-V": [-25.2, -23.7, -22.7, -21.9], "PW6B95-D3(BJ)": [-25.5, -23.9, -22.8, -22.0], "PBE0-D3(BJ)": [-24.2, -22.9, -22.0, -21.3], "r²SCAN-D4": [-23.2, -22.1, -21.4, -20.8], "range": [2.3, 1.8, 1.4, 1.2]}, "ωB97M-V_log10_chance_per_collision": [-15.5, -14.1, -13.1, -12.4], "ωB97M-V_limited_at_300_°C_by": "a saddle", "ωB97M-V_tunnelling_factor_at_the_highest_saddle": [3.0, 1.9, 1.6, 1.4]}, "doubts": ["Some of these results are doubtful; see the notes after them."], "notes_on_the_results": {"doubts": ["On the potential the singlet saddle's descent towards the reactants stops in a strained form, about 39 kJ/mol over them. The way between the two wasn't sought, so the barrier may be higher."]}, "run_times": ["search over shapes, conformers and spins, with the learned potential OrbMol-v2, 2 runs (29 to 36 atoms): 193 to 380 s each on 16 vCPUs (AMD EPYC).", "ωB97X-D3(BJ) relaxations and vibrations, and single points in four functionals, in PySCF (29 atoms): 4,411 s on 8 vCPUs (AMD EPYC).", "search over shapes, conformers and spins, with the learned potential OrbMol-v2, 2 runs (11 to 18 atoms): 20 to 70 s each on 4 vCPUs (AMD EPYC).", "ωB97X-D3(BJ) relaxations and vibrations, and single points in four functionals, in PySCF (18 atoms): 841 s on 16 vCPUs (AMD EPYC).", "ωB97X-D3(BJ) relaxations and vibrations, and single points in four functionals, in PySCF (36 atoms): 7,510 s on 32 vCPUs (AMD EPYC).", "ωB97X-D3(BJ) relaxations and vibrations, and single points in four functionals, in PySCF (11 atoms): 154 s on 4 vCPUs (AMD EPYC).", "search for a reaction's path, with the learned potential OrbMol-v2 (47 atoms): 1,837 s on 16 vCPUs (Intel Xeon).", "ωB97X-D3(BJ) saddle search and vibrations, and single points in four functionals, in PySCF (47 atoms): 24,272 s on 32 vCPUs (AMD EPYC).", "ωB97X-D3(BJ) relaxation of a complex, its vibrations, and single points in four functionals, in PySCF (47 atoms): 24,948 s on 32 vCPUs (AMD EPYC).", "search for a reaction's path, with the learned potential OrbMol-v2 (47 atoms): 3,570 s on 32 vCPUs (AMD EPYC)."]}